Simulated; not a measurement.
{"series": "XPS lines: Interstitial H, in a stack of amorphous HfO₂ between TaN(001) electrodes with 4.8 more O per nm², by its depth", "what_changes": "its depth. The atom with the hole differs too, as each member says", "about": "These values are gathered from the members' own records, and the series may have further members that aren't given here. A pair of members is compared in the methods that have both. The methods disagree on it if two put it in opposite orders, each by more than any stated margin, and it's otherwise too close to tell if one is within that margin. Signs are counted likewise. A percentage is null where the mean size is within the margin. Agreement between methods doesn't show that they're right.", "quantities": [{"quantity": "the change that the defect makes in an atom's Ta 4f binding energy, in eV", "methods_and_checks": ["XPS binding energies by ΔSCF in VASP 6.6.1, with plane waves to 420 eV and PAW potentials, in the meta-GGA r²SCAN, the meta-GGA LAK and the GGA PBEsol, each self-consistent. A binding energy is the total energy with one core electron taken from one atom, less the ground state's, with the atoms held. The valence electrons relax about the hole. The hole is spherical and has no spin, and the other core electrons are frozen, so there are no multiplets, spin–orbit splittings, satellites or widths. The structures were relaxed beforehand in our DFT code's r²SCAN. The runs have the one k-point (¼, ¼, 0), 0.2 eV of Gaussian smearing and no spin. The electron goes to the Fermi level, so the cell stays neutral. The hole's periodic images are removed by this study's own model of a Gaussian charge between grounded plates, with the oxide's calculated optical permittivity. The metal's electrons screen the hole, partly on its own atom, whose gain is counted in the bands within about 1 eV of the Fermi level. Holes are made only in the metal and within about 5.5 Å of it, since in so small a cell a further one and its images can pull the oxide's conduction band down to the Fermi level. The defect has the lowest form that a search found near its site, from starts that were built by rule or proposed by learned potentials. It's named as it was built, and its bonds show what it became. Only a few of the added and near atoms have a hole. Most near ones were picked for a bond to an added atom or for the largest change of their potential in our DFT code, so they aren't typical. The Fermi level sets its charge. Its own images are removed by that model too, with the static permittivity and a charge that is fitted to the far atoms' levels. Each binding energy is calculated as a difference from the same line in a gas. A shift uses no measured value. Against measurements, this study's HSE06 values (r²SCAN's at metals) were off on average by 0.32 eV (28.4%) in 55 shifts of atoms at interfaces or defects (with the right sign in 50 of the 51 of 0.3 eV or more), 0.33 eV (12.1%) in 16 shifts between layers (with the right sign in 16 of the 16 of 0.3 eV or more) and 0.42 eV (42% of a typical shift of 1 eV) in 38 lines counted from another element's or from a metal's Fermi level. Our marks are 25% with nine right signs in ten for each of the first two groups, and 0.5 eV for the third. By those, the first misses. Without GeO₂'s values, whose miss led us to change Ge's PAW file, the first group was 0.29 eV (26.6%) off, and the first misses. 49 more measured values have no calculated one. A measured peak's assignment to a bonding is itself often inferred, and some were measured on another shell, as Ga's and Ge's 3d. As a test of the frozen core, HSE06's shifts between gas molecules were set against all-electron ΔSCF in PySCF: Ta 4f was, in one shift, 0.02 eV (1%) too small. Each value is one atom's, in one small model, and atoms of one bonding differ by a few tenths of an eV in a glass. The core is frozen but for the hole."], "members": [{"member": "interstitial H, 3.2 Å into the electrode from the electrode's outer plane at interface 1: Ta77, bonded to the added H, with bonds to five N and one H", "r²SCAN": -0.24, "LAK": -0.23, "PBEsol": -0.23}, {"member": "interstitial H, 1.8 Å into the amorphous HfO₂ from the electrode's outer plane at interface 1: Ta116, bonded to the added H, with bonds to five N, two O and one H", "r²SCAN": -0.11, "LAK": -0.1, "PBEsol": -0.1}], "agreement": {"margin": 0.1, "all methods": {"on_each_member's_sign": {"agree": 1, "disagree": 0, "too_close_to_tell": 1}, "on_each_pair's_order": {"agree": 1, "disagree": 0}}, "LAK against r²SCAN": {"on_each_member's_sign": {"agree": 1, "disagree": 0, "too_close_to_tell": 1}, "on_each_pair's_order": {"agree": 1, "disagree": 0}, "mean_difference": 0.01, "mean_absolute_difference_as_percent_of_the_mean_size": 5.7, "mean_absolute_difference_in_changes_between_members_as_percent_of_their_mean_size": 0.0}, "PBEsol against r²SCAN": {"on_each_member's_sign": {"agree": 1, "disagree": 0, "too_close_to_tell": 1}, "on_each_pair's_order": {"agree": 1, "disagree": 0}, "mean_difference": 0.01, "mean_absolute_difference_as_percent_of_the_mean_size": 5.7, "mean_absolute_difference_in_changes_between_members_as_percent_of_their_mean_size": 0.0}}}]}